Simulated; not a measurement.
{"series": "Ordered monolayers: R = octadecyl; bare monoclinic ZrO₂(-111); 2.25 molecules per nm²", "what_changes": "the head", "about": "These values are gathered from the members' own records, and the series may have further members that aren't given here. A pair of members is compared in the methods that have both. The methods disagree on it if two put it in opposite orders, each by more than any stated margin, and it's otherwise too close to tell if one is within that margin. Signs are counted likewise. A percentage is null where the mean size is within the margin. Agreement between methods doesn't show that they're right.", "quantities": [{"quantity": "the energy of the equation, per molecule, in eV", "members": [{"member": "R–COOH → RCOO* + H*", "rev-vdW-DF2": -3.7, "r²SCAN+rVV10": -4.0, "optB88-vdW": -4.41, "BEEF-vdW": -3.0}, {"member": "R–NH₂ → RNH₂*", "rev-vdW-DF2": -2.78, "r²SCAN+rVV10": -2.91, "optB88-vdW": -3.45, "BEEF-vdW": -2.18}, {"member": "R–OH → RO* + H*", "rev-vdW-DF2": -2.82, "r²SCAN+rVV10": -2.98, "optB88-vdW": -3.49, "BEEF-vdW": -2.35}, {"member": "R–PO(OH)₂ → RPO₃H* + H*", "note": "Protons moved as it relaxed. In each cell the molecules have given 2 to the face, where by the equation they give 1. The values are of the relaxed structure.", "rev-vdW-DF2": -4.7, "r²SCAN+rVV10": -5.12, "optB88-vdW": -5.39, "BEEF-vdW": -3.9}, {"member": "R–SH → RS* + H*", "rev-vdW-DF2": -2.87, "r²SCAN+rVV10": -3.08, "optB88-vdW": -3.49, "BEEF-vdW": -2.23}, {"member": "R–SO₃H → RSO₃* + H*", "rev-vdW-DF2": -4.39, "r²SCAN+rVV10": -4.72, "optB88-vdW": -5.14, "BEEF-vdW": -3.68}], "agreement": {"margin": 0.1, "r²SCAN+rVV10 against rev-vdW-DF2": {"on_each_member's_sign": {"agree": 6, "disagree": 0}, "on_each_pair's_order": {"agree": 12, "disagree": 0, "too_close_to_tell": 3}, "mean_difference": -0.258, "mean_absolute_difference_as_percent_of_the_mean_size": 7.3, "mean_absolute_difference_in_changes_between_members_as_percent_of_their_mean_size": 13.5}, "optB88-vdW against rev-vdW-DF2": {"on_each_member's_sign": {"agree": 6, "disagree": 0}, "on_each_pair's_order": {"agree": 12, "disagree": 0, "too_close_to_tell": 3}, "mean_difference": -0.685, "mean_absolute_difference_as_percent_of_the_mean_size": 19.3, "mean_absolute_difference_in_changes_between_members_as_percent_of_their_mean_size": 5.2}, "BEEF-vdW against rev-vdW-DF2": {"on_each_member's_sign": {"agree": 6, "disagree": 0}, "on_each_pair's_order": {"agree": 12, "disagree": 0, "too_close_to_tell": 3}, "mean_difference": 0.653, "mean_absolute_difference_as_percent_of_the_mean_size": 18.4, "mean_absolute_difference_in_changes_between_members_as_percent_of_their_mean_size": 13.5}}}, {"quantity": "the change of work function, in eV"}]}